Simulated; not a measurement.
{"formula": "FeTa4Se4", "space_group": "Pbam", "property": "magnetic ground state among collinear orders", "method": {"name": "r²SCAN+rVV10", "program": "dft", "known_error": "On metals of V to Ni other than oxides and halides in our tests, it told rightly whether a magnet has a net moment or is an antiferromagnet in 82 of 96, made strong magnets' net moments 14% too large on average, and gave moments to 13 of 22 that have no magnetic order. Its competing phases and elements may have used any of our builds. Put on one zero, their energies agreed within 0.13 meV per atom in nine of ten, but about one magnetic run in fifty ended in another state."}, "notes": ["The moments are spins alone, and a site's is that within a sphere whose radius is about 0.4 of its atom's shortest bond.", "The values with spin–orbit coupling rest on a further run, with no atom moved and the spins started along c. All the others leave it out.", "The polarisation is averaged over about 0.1 eV.", "Moments that are too large can reverse the polarisation's sign, as they do in iron.", "In our tests, without rVV10, r²SCAN made most magnetic metals' net moments too large, a few by over half. A weak moment can be several times too large, and even a large one may not be real."], "caution": "Some of these results are doubtful; see the notes after them.", "values": {"magnetic_order": "ferrimagnetic", "kind_of_order_is_decided_in_this_method": true, "net_moment_μB_per_formula_unit": 0.75, "magnetisation_T": 0.044, "site_moments_μB": {"Fe": [1.39, 1.36, -1.1]}, "spin_polarisation_at_fermi_level_percent": 43, "with_spin_orbit": {"sizes_of_spin_moments_μB": {"Fe": {"from": 0.96, "to": 1.36}}, "net_spin_moment_μB_per_formula_unit": 0.72}, "without_it_on_the_same_k_points": {"sizes_of_spin_moments_μB": {"Fe": {"from": 1.07, "to": 1.39}}, "net_spin_moment_μB_per_formula_unit": 0.76}, "list_of_orders": [{"order": "parallel spins (1.6 μB on Fe)", "energy_meV_per_magnetic_atom": 0}, {"order": "spins opposed in none of the Fe–Fe pairs at 2.32 Å, none at 4.64 Å, none at 9.90 Å and half at 10.01 Å", "energy_meV_per_magnetic_atom": 2.6}, {"order": "spins opposed in none of the Fe–Fe pairs at 2.32 Å, none at 4.64 Å, all at 9.90 Å and half at 10.01 Å", "energy_meV_per_magnetic_atom": 3.2}, {"order": "spins opposed in none of the Fe–Fe pairs at 2.32 Å, none at 4.64 Å, none at 9.90 Å and all at 10.01 Å", "energy_meV_per_magnetic_atom": 5.6}, {"order": "spins opposed in all of the Fe–Fe pairs at 2.32 Å, none at 4.64 Å, none at 9.90 Å and half at 10.01 Å", "energy_meV_per_magnetic_atom": 82}]}, "structure": {"cell": {"a": 9.865, "b": 17.387, "c": 4.658}, "sites": [["Fe", "4e", 0, 0, 0.25], ["Ta", "4g", 0.0801, 0.1246, 0], ["Ta", "4g", 0.2205, 0.9551, 0], ["Ta", "4h", 0.0995, 0.8801, 0.5], ["Ta", "4h", 0.2124, 0.0563, 0.5], ["Se", "4g", 0.1572, 0.5909, 0], ["Se", "4g", 0.159, 0.807, 0], ["Se", "4h", 0.1271, 0.201, 0.5], ["Se", "4h", 0.1452, 0.4268, 0.5]], "relaxed_in": "r²SCAN+rVV10", "starting_structure": "a guess, made by putting other elements into another crystal's structure, and relaxing or resizing it with learned potentials"}, "ground_state": {"method": "r²SCAN+rVV10", "program": "dft", "energy_above_hull_meV_per_atom": 2}, "notes_on_the_results": {"notes": ["By their coarse meshes of k-points, the list's energies can be several meV off.", "The crystal's relaxation began in space group Pba2 with 36 atoms in the primitive cell, and ended within 0.03 Å of the higher symmetry of space group Pbam.", "Spins are opposed in half of the Fe–Fe pairs at 2.33 Å.", "This is the lowest state found from 22 collinear starts. The list's distances and energies, per Fe, are from rougher runs with fewer k-points, on the structure relaxed from parallel spins. The order that ends lowest has half at 2.32 Å, half at 4.64 Å, none at 9.90 Å and none at 10.01 Å opposed. With the two compared states relaxed and with the full k-points, this state lies 15.3 meV per Fe below parallel spins. The list leaves out further states, from +44 up.", "In its magnetic order, a distortion shifts atoms by up to 0.05 Å, which is averaged out in the structure that is given."]}}